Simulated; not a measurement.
{"formula": "Ti2Fe3Al", "space_group": "P6_3/mmc", "property": "plasma frequency and Fermi velocity", "method": {"name": "r²SCAN", "program": "The DFT code and BoltzTraP2 26.3.1", "known_error": "In our tests on 28 metals, its plasma frequencies missed the measured ones by 13% in the median and were mostly too high, most of all in the magnets Fe and FeSn, at 1.7 and 2.6 times the measured."}, "notes": ["BoltzTraP2 interpolated the bands from 1680 irreducible k-points. The sums over the Fermi surface are at 300 K, without spin–orbit coupling. The plasma frequency is Drude's, unscreened. All electrons are taken to have one mean free path λ, which isn't calculated. Correlations that make electrons heavier are left out.", "These are the figures of the magnetic order that is given, and can change much with that order.", "The remaining notes are on the crystal's structure and ground state.", "r²SCAN can give a metal moments that are too large, or that the real one lacks, and can choose the wrong order."], "values": {"plasma_frequency_eV": 2.9, "rms_fermi_velocity_1e5_m_per_s": 3.17, "resistivity_times_mean_free_path_1e-16_ohm_m2": 19.8, "lowest_plasma_frequency_eV": 2.52, "highest_plasma_frequency_eV": 3.53, "resistivity_times_mean_free_path_along_best_axis_1e-16_ohm_m2": 13.3, "resistivity_times_mean_free_path_along_worst_axis_1e-16_ohm_m2": 26.1, "spin_polarisation_of_current_percent": 36}, "structure": {"cell": {"a": 4.842, "c": 7.991}, "sites": [["Ti", "4f", "1/3", "2/3", 0.0652], ["Fe", "6h", 0.8281, 0.6562, 0.25], ["Al", "2a", 0, 0, 0]], "relaxed_in": "r²SCAN", "starting_structure": "a guess, made by putting other elements into another crystal's structure, and relaxing or resizing it with learned potentials"}, "ground_state": {"method": "r²SCAN", "program": "dft", "energy_above_hull_meV_per_atom": 0, "magnetic_order": "ferrimagnetic"}, "notes_on_the_results": {"notes": ["The plasma frequency is 2.52 eV in the ab plane and 3.53 along c, with a root mean square of 2.90.", "The resistivity times λ is 26.1 × 10⁻¹⁶ Ω m² in the ab plane and 13.3 along c, with a harmonic mean of 19.8.", "The mean plasma frequency is 2.39 eV for the majority spin and 1.64 eV for the minority spin, which add in squares. In these sums the two spins have 0.27 and 0.16 states per eV and atom, with root-mean-square velocities of 3.33 and 2.90 × 10⁵ m/s. With one relaxation time, the current's spin polarisation is 36%, in favour of the majority spin."]}, "run_times": {"this_property": ["r²SCAN single point with band energies, 13 runs (12 atoms, 700 k-points, spin-polarised): from 12 s (bands at 56 k-points) to 47 s (bands at 420 k-points) on 16 vCPUs, summing to 6.1 min.", "BoltzTraP2, band interpolation and Boltzmann transport, 5 runs (12 atoms): from 8 s (19 bands, 120 irreducible k-points) to 38 s (20 bands, 1,680 irreducible k-points) on 4 vCPUs (AMD EPYC), summing to 78 s.", "Together these used 1.7 vCPU-hours."]}}